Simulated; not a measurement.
{"capacitor": "A film of polar (Pca2₁) Hf₀.₅Zr₀.₅O₂ (001), 8 cation planes thick, at the polar bulk's lattice, between Ti-ended TiN(111) electrodes, polarised upwards, with one O vacancy between cation planes 2 and 3, on a site that is threefold in the bulk", "model": "It's a periodic stack at 0 K, which starts as one domain with abrupt, coherent interfaces, though the search may move their outermost anions. One slab of the electrode joins the film's top to the next image's bottom, which shorts the capacitor. The cell's area is 79.2 Å², each plane has 6 of the film's cations, and the electrodes are strained onto it. The alloy is one ordered arrangement, with the same composition in every layer, so its gap can differ from a random alloy's. Unless a change is named, the film starts stoichiometric, with each face ending in half of a plane of O, one for each outermost cation. Polarisation is counted from the cubic fluorite's, with every O kept between its two planes of cations.", "method": "Plane-wave PAW DFT in VASP 6.6.1 at 520 eV, with 2 irreducible k-points, Gaussian smearing of 0.15 eV and no spin. For each face the learned potential PET-MAD proposed structures, from a basin-hopping search of the registry and the outermost atoms' places, at one orientation of the electrode. Where it found several low ones, they were ranked by three DFT steps each, in a film of 6 cation planes whose middle was held as in the bulk. The whole stack's atoms and its third cell vector were then relaxed in r²SCAN+rVV10, with PET-MAD proposing the steps. Every other method is a single point on that structure. In that relaxed stack PET-MAD tried 6 anions to take. After three DFT steps its best starts had 0.72 eV, -0.45 eV (where the defect left its sort of site), 0.02 eV (from the unrelaxed site), 0.48 eV, 0.64 eV and 0.00 eV (from the unrelaxed site) over the one that was relaxed in r²SCAN+rVV10, as a neutral cell. The defect repeats every 79 Å² (1.3×10¹⁴ cm⁻²), with its nearest image 5.2 Å away. A defect can trade electrons with the electrodes, and a charged one is then a sheet of charge, which can cost more than a dilute one would. The O goes to O₂ at 0 K, with no zero-point energy or correction of the molecule's binding. Where atoms took each other's sites, the defect is given where it ended. The emptied site is carried with the cation planes beside it. The bands' shifts are those of the electrostatic potential at the cations. A barrier is the distance from the Fermi level to the film's band edge, extrapolated to its outermost cations along the straight line of the electrostatic potential at its middle's atoms, whose slope is the field. In a polar (001) fluorite that line is fitted with a tail from each face, which falls to 31% a plane, so its field is the one that the middle would have without the faces' distortions. r²SCAN+rVV10's edges are those of a crystal that repeats the film's middle, on a Γ-centred mesh and without spin–orbit coupling. A layer's offset is null where it lacks a fifth or more of the bulk's anions.", "known_errors": "These energies have no measured values to be checked against. Faces of nearly the same energy can have very different barriers, and the search can miss a lower one. Between HfO₂, Hf₀.₅Zr₀.₅O₂ and ZrO₂ on one electrode, beyond the usual shift between those films, 30% of the barriers differed by over 0.25 eV (14% of their mean), and the worst by 2.5 eV, which can reverse the change on switching. So such a difference may come from the face that was found, and not from the film or electrode.", "numerical_checks": "The relaxation took 13 DFT points, and left a largest force of 0.023 eV/Å. A single point with spin ended with moments of up to 0.28 µB, on Ti, and an energy 0.115 eV a cell lower.", "the_film's_bulk": {"lattice": "stress-free", "atoms_in_its_cell": 12, "that_cell's_r²SCAN+rVV10_edges_A": [5.245, 5.035, 5.057], "angles_deg": [90.0, 90.0, 90.0], "gaps_eV": {"r²SCAN+rVV10": 4.59, "PBEsol": 4.03, "LDA": 3.97, "RPBE": 4.14, "TASK": 5.33, "HSE06": 5.75}, "the_polar_phase's_r²SCAN+rVV10_polarisation_across_the_film_uC_per_cm2": 54.7, "its_PBEsol_optical_permittivity": 5.22}, "the_electrodes": {"crystal": "rock-salt TiN", "face": "Ti-ended TiN(111)", "r²SCAN+rVV10_bulk_a_b_c_A": [4.222, 4.222, 4.222], "principal_strains_to_fit_the_film_percent": [1.4, 1.2], "atomic_planes": 7, "atoms_in_its_first_plane": {"Ti": 10}}, "energy_to_make_it_eV": {"r²SCAN+rVV10": 6.82, "PBEsol": 6.3, "LDA": 6.79, "RPBE": 5.75, "the_methods_agree_in_sign": "yes", "PBEsol_on_a_finer_k-mesh": 6.3, "r²SCAN+rVV10_with_spin": 6.81}, "without_the_defect": {"outcome": "It stays polar, with 90% of the bulk's polarisation across its middle, though at a face it became distorted.", "r²SCAN+rVV10_barriers_at_the_bottom_and_top_eV": {"for_electrons": [0.93, 0.39], "for_holes": [3.65, 4.19]}, "r²SCAN+rVV10_upward_field_MV_per_cm": -3.1}, "r²SCAN+rVV10_surroundings": {"the_emptied_site": {"height_above_the_bottom_cation_plane_A": 3.3, "its_nearest_atoms_before_A": "Hf 2.03; Hf 2.10; Zr 2.18; O 2.53; O 2.68; O 2.70; O 2.72; O 2.75", "and_after_A": "Hf 1.87; Hf 2.07; Zr 2.17; O 2.32; O 2.48; O 2.57; O 2.75; O 2.76"}, "electrons_that_the_electrode's_own_atoms_gain_at_the_bottom_and_top_by_Bader": [0.05, -0.01], "cation_planes_from_the_bottom": {"height_A": [0.0, 2.48, 5.01, 7.54, 10.07, 12.61, 15.12, 17.43], "cations'_offset_above_their_layer's_anions_A": [null, 0.24, 0.26, 0.26, 0.26, 0.26, 0.17, null], "that_offset_in_the_bulk_A": [0.29, 0.29, 0.29, 0.29, 0.29, 0.29, 0.29, 0.29], "states_at_the_Fermi_level_per_eV_and_cation": [0.24, 0.015, 0.0024, 0.00035, 0.0011, 0.014, 0.058, 0.32], "cations'_mean_Bader_charge_e": [2.19, 2.54, 2.6, 2.67, 2.67, 2.64, 2.54, 1.96], "that_offset_without_the_defect_A": [null, 0.25, 0.26, 0.26, 0.26, 0.26, 0.18, null], "the_defect's_shift_of_the_bands_against_the_Fermi_level_eV": [0.0, 0.03, 0.09, 0.06, 0.03, 0.01, 0.0, 0.0]}}, "r²SCAN+rVV10_structure": {"formula": "O95Hf24Zr24Ti40N30", "cell_A": [[5.245, 0.0, 0.0], [0.005, 15.105, 0.0], [0.874, -7.743, 29.906]], "only_these_atoms_are_printed": "those within 4.5 Å of the defect", "the_emptied_site_x_y_z_A": [4.61, 10.85, 3.3], "atoms_x_y_z_A": "Hf 0.03 9.84 0.05; Zr 2.73 12.51 0.08; O 1.07 11.38 0.86; O 1.57 13.89 1.03; O 4.14 8.52 1.12; O 3.78 11.09 1.14; O 4.25 13.59 1.20; O 1.52 8.83 1.25; Zr 2.82 14.87 2.48; Hf 0.13 12.35 2.48; Hf 0.24 7.49 2.49; Zr 2.84 9.85 2.55; O 1.87 11.43 3.33; O 1.18 13.81 3.67; O 3.85 13.46 3.71; O 3.89 8.52 3.74; O 1.23 8.82 3.78; Hf 5.14 14.84 4.99; Zr 2.52 12.48 5.02; Zr 2.52 7.47 5.03; Hf 5.14 9.84 5.03; O 3.38 10.79 5.75; O 0.76 11.49 5.81; O 4.11 13.48 6.28; O 4.11 8.44 6.29; O 1.48 8.82 6.31"}, "run_times": ["r²SCAN+rVV10 relaxation of the film's bulk crystal in VASP (12 atoms): 974 s on 32 vCPUs (AMD EPYC).", "r²SCAN+rVV10, PBEsol, LDA, RPBE, TASK band edges of the film's bulk crystal in VASP (12 atoms): 110 s on 32 vCPUs (AMD EPYC).", "HSE06 band edges of the film's bulk crystal in VASP (12 atoms): 2,856 s on 32 vCPUs (AMD EPYC).", "r²SCAN+rVV10 Berry phases and PBEsol optical permittivity of the film's bulk crystal in VASP (12 atoms): 1,084 s on 32 vCPUs (AMD EPYC).", "r²SCAN+rVV10 relaxation of an electrode's bulk crystal in VASP (8 atoms): 752 s on 16 vCPUs (AMD EPYC).", "r²SCAN+rVV10 relaxation and single points of a molecule in VASP (2 atoms): 313 s on 16 vCPUs (AMD EPYC).", "search for an interface's structure with the learned potential PET-MAD, 2 runs (142 atoms): 795 to 835 s each on 32 vCPUs (AMD EPYC).", "first relaxation of a capacitor with the learned potential PET-MAD, 8 runs (178 to 214 atoms): 18 to 47 s each on 8 vCPUs (AMD EPYC, Intel Xeon).", "r²SCAN+rVV10 relaxation of a capacitor in VASP, with steps from PET-MAD, 17 runs (178 to 214 atoms): 3,180 to 12,630 s each on 32 vCPUs (AMD EPYC, Intel Xeon).", "search for a defect's site with the learned potential PET-MAD, 2 runs (214 atoms): 143 to 166 s each on 32 vCPUs (Intel Xeon).", "r²SCAN+rVV10 single point of a capacitor in VASP, with Bader charges by critic2, 2 runs (213 to 214 atoms): 1,859 to 2,504 s each on 32 vCPUs (AMD EPYC).", "PBEsol, LDA, RPBE single points of a capacitor in VASP, 2 runs (213 to 214 atoms): 2,755 to 2,857 s each on 32 vCPUs (Intel Xeon).", "PBEsol single point of a capacitor in VASP, 2 runs (213 to 214 atoms): 2,746 to 3,536 s each on 32 vCPUs (AMD EPYC).", "r²SCAN+rVV10 single point of a capacitor with spin in VASP, 2 runs (213 to 214 atoms): 4,669 to 5,934 s each on 32 vCPUs (AMD EPYC, Intel Xeon).", "TASK single point of a capacitor in VASP (214 atoms): 1,863 s on 32 vCPUs (AMD EPYC).", "r²SCAN+rVV10 band edges and Berry phase of a crystal that repeats the film's middle in VASP (12 atoms): 80 s on 32 vCPUs (AMD EPYC)."]}